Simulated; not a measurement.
{"subject": "Diffusion of N as an interstitial along the coincidence interface of Al-terminated θ-CuAl2(001) with O-terminated α-quartz SiO2(0001)", "series": ["Interstitials diffusing along the coincidence interface of Al-terminated θ-CuAl2(001) with O-terminated α-quartz SiO2(0001), in which the moving element changes", "Diffusion of N as an interstitial along interfaces of CuAl2 (θ phase), in which the liner or cap changes"], "method": "Plane-wave PAW r²SCAN, at a cutoff of 540 eV, with no spin–orbit coupling, zero-point energy, tunnelling or entropy. The periodic cell has 175 sites and one defect, 8.5 Å from its images. Its size is fixed, as are the atoms at its second interface, 12.2 Å away through the CuAl2 and 10.4 Å on the other side. The perfect crystal's cell has 96 sites, and meshes that are about as dense. A learned potential proposed the defect's forms and the hops between them, some of several atoms at once, from 4.5 Å into the CuAl2, where heights are negative, to 1.0 Å beyond the interface. The guest wasn't tried on the sites of the SiO2 or inside that, where it may lie lower. An optimiser of ours then relaxed on r²SCAN's forces the forms that might be lowest, and the forms and saddles of the lowest routes, aiming at 0.03 eV/Å, on 4 k-points and with a Gaussian smearing of 0.25 eV. Those runs had no spin. For some lesser hop it found only a path that stays under the route's top, and no saddle. Hops in which atoms pass from site to site in a ring round the cell, or that take an antisite about half its width from the rest of the defect, were left out. Each relaxed hop was traced from end to end, in steps that move no atom by more than about 1 Å, so a short one may have no points but its ends and its top. No frequencies were calculated. Each energy is a single point on 22 k-points, with a search for lower electronic states, extrapolated from a smearing of 0.15 eV. There the program solves a few k-points and interpolates to the rest, and the search's trials take a coarser mesh. The other methods are such single points on r²SCAN's deciding structures, on 22 k-points, scaled to their own volume of CuAl2: PBEsol (510 eV, lengths × 1.0011) and RPBE (510 eV, lengths × 1.0199). Lengths, charges and moments are r²SCAN's. A route is a chain of hops that carries N on without end, at least partly along the named direction, and its migration barrier is its highest point over that defect's lowest form. Each migration barrier counts from the lowest state in its own cell, so where the interface binds the mover it can have a higher one than the crystal and still carry more.", "known_errors": "In random cases without a gap, a second search, twice as hard and on another potential, changed the easiest direction's value by 0.03 eV on average (2% of the mean value), and by over 0.1 eV in 4 of 32, and the other direction's by 0.02 eV on average (1% of the mean value), and by over 0.1 eV in 3 of 32. In tests, mostly of metals' grain boundaries, a new search in a cell of about twice the area changed the easiest direction's value by 0.15 eV on average (8% of the mean value), and by over 0.1 eV in 7 of 12, and the other direction's by 0.13 eV on average (6% of the mean value), and by over 0.1 eV in 3 of 11. One ordered boundary or interface at 0 K isn't a real one, which is more disordered and has many routes.", "lab_check": "This sort missed its lab check, of activation energies along wires' interfaces. Differences between liners or caps were off by 0.39 eV, or 128% of their measured size. Real liners and caps are often amorphous, and ours are crystals.", "clean_interface": {"method": "r²SCAN", "surface_cells_of_wire_and_partner": [3, 5], "angle_between_their_shortest_lattice_vectors_deg": 15.0, "wire_strain_percent": 0, "partner_principal_strains_percent": [3.5, -0.4], "wire_thickness_A": 12.2, "partner_thickness_A": 10.4, "wire_atoms_in_a_full_layer": 18, "wire_atoms_added_at_the_interface": 0, "wires_outer_layers": [{"atoms": 18, "spacing_from_the_partners_first_layer_A": 1.9}], "pairs_across_the_interface": {"Al-O": {"shortest_A": 1.76, "within_2.24_A": {"pairs_per_nm2": 16.7, "mean_A": 1.89}}, "Al-Si": {"shortest_A": 2.87}, "Cu-O": {"shortest_A": 3.07}, "Cu-Si": {"shortest_A": 4.09}}, "work_of_parting_one_layer_within_the_wire_J_m2": 2.42, "found_by": "learned potentials' searches over translations and the number of the wire's formula units, with the lowest forms relaxed in r²SCAN. The orientation and termination were chosen, and the interface was kept sharp."}, "doubts": ["Some of these results are doubtful; see the notes after them."], "in_the_perfect_crystal": [{"defect": "N as an interstitial", "searched": {"PET-MAD": {"starts": 27, "forms": 2, "paths": 62}, "r²SCAN": {"forms": 1, "paths": 1, "further_tops_looked_at": 2}}, "forms": [{"form": "A", "N": {"neighbours_A": {"Al": [1.89, 1.89, 1.89, 1.89]}, "next_atom_beyond_those_A": 3.09, "Voronoi_volume_A3": 10.2}, "over_the_lowest_form_eV": {"r²SCAN": 0.0}}], "main_hops": [{"hop": 1, "between_forms": ["A", "A"], "atoms_that_move_A": [["N", 2.4]], "N_at_the_top": {"neighbours_A": {"Al": [1.88, 1.88, 1.92]}, "next_atom_beyond_those_A": 2.34, "Voronoi_volume_A3": 9.9, "Bader_charge_e": -2.47}, "top_over_its_two_ends_eV": {"r²SCAN": [1.77, 1.77]}, "top_over_the_lowest_form_eV": {"r²SCAN": 1.77}}], "lowest_route_in_any_direction": {"hops_in_a_repeat": 2, "repeat_A": 4.8, "highest_hop": 1, "migration_barrier_eV": {"r²SCAN": 1.77, "PBEsol": 1.55, "RPBE": 1.49}}}], "at_the_interface": [{"defect": "N as an interstitial", "searched": {"PET-MAD": {"starts": 224, "paths": 823}, "r²SCAN": {"paths": 9, "further_tops_looked_at": 46}}, "main_hops": [{"hop": 1, "between_forms": ["C", "E"], "atoms_that_move_A": [["N", 1.64], ["Al", 0.98]], "N_at_the_top": {"height_A": -2.01, "neighbours_A": {"Al": [1.83, 1.88, 1.9]}, "next_atom_beyond_those_A": 2.18, "Voronoi_volume_A3": 10.4}, "top_over_its_two_ends_eV": {"r²SCAN": [0.68, 0.19]}, "top_over_the_lowest_form_eV": {"r²SCAN": 2.18}}, {"hop": 2, "between_forms": ["C", "F"], "atoms_that_move_A": [["N", 1.35]], "N_at_the_top": {"height_A": -1.88, "neighbours_A": {"Al": [1.87, 1.91, 2.02]}, "next_atom_beyond_those_A": 2.29, "Voronoi_volume_A3": 10.2}, "top_over_its_two_ends_eV": {"r²SCAN": [0.76, 0.21]}, "top_over_the_lowest_form_eV": {"r²SCAN": 2.25}}, {"hop": 3, "between_forms": ["D", "E"], "atoms_that_move_A": [["N", 1.48]], "N_at_the_top": {"height_A": -1.56, "neighbours_A": {"Al": [1.82, 1.89, 1.99], "Cu": [1.96]}, "next_atom_beyond_those_A": 2.43, "Voronoi_volume_A3": 10.2}, "top_over_its_two_ends_eV": {"r²SCAN": [0.61, 0.37]}, "top_over_the_lowest_form_eV": {"r²SCAN": 2.36}}, {"hop": 4, "between_forms": ["B", "F"], "atoms_that_move_A": [["Cu", 1.65], ["N", 1.51], ["Al", 1.17]], "N_at_the_top": {"height_A": -1.69, "neighbours_A": {"Al": [1.84, 1.85, 1.92]}, "next_atom_beyond_those_A": 2.47, "Voronoi_volume_A3": 11.2}, "top_over_its_two_ends_eV": {"r²SCAN": [1.52, 0.35]}, "top_over_the_lowest_form_eV": {"r²SCAN": 2.39}}], "lowest_route_along_[010]": {"hops_in_a_repeat": 10, "repeat_A": {"[010]": 6.0, "[-100]": 6.0}, "highest_hop": 4, "migration_barrier_eV": {"r²SCAN": 2.39, "PBEsol": 2.12, "RPBE": 1.97}}, "lowest_route_along_[-100]": {"hops_in_a_repeat": 10, "repeat_A": {"[010]": 6.0, "[-100]": 6.0}, "highest_hop": 4, "migration_barrier_eV": {"r²SCAN": 2.39, "PBEsol": 2.12, "RPBE": 1.97}}}], "result": {"in the perfect crystal": {"migration_barrier_eV": {"r²SCAN": 1.77, "PBEsol": 1.55, "RPBE": 1.49}}, "along [010]": {"migration_barrier_eV": {"r²SCAN": 2.39, "PBEsol": 2.12, "RPBE": 1.97}}, "along [-100]": {"migration_barrier_eV": {"r²SCAN": 2.39, "PBEsol": 2.12, "RPBE": 1.97}}, "segregation_energy_eV_negative_if_bound": {"r²SCAN": -1.32, "PBEsol": -1.04, "RPBE": -1.26}, "with_the_segregation_energy_counted": {"about": "That difference plus the segregation energy is the change in the activation energy of the flux that this defect carries, while it's dilute and in equilibrium with the perfect crystal. A strongly bound one soon fills its sites, and then gains less. Another defect may carry more."}, "log10_rates": {"about": "The common logarithm of (kT/h) exp(−E/kT), per second, with that migration barrier as E. The prefactor is assumed, and entropies and correlation are left out, so it may be off by a few powers of ten. It's for a defect that is already there.", "at_100_C": {"perfect crystal": {"r²SCAN": -11.0, "PBEsol": -8.0, "RPBE": -7.2, "spread": 3.8}}, "at_400_C": {"perfect crystal": {"r²SCAN": -0.1, "PBEsol": 1.5, "RPBE": 2.0, "spread": 2.1}}}}, "structures": {"of": "N as an interstitial, at the interface, relaxed in r²SCAN", "cell_A": [[6.0007, 6.0007, 0.0], [-12.0015, 6.0007, 0.0], [0.117, 0.6609, 22.6178]], "interface_at_z_A": 11.31, "symbols": "Cu Cu Cu Cu Cu Cu Al Al Al Al Al Al Al Al Al Al Al Al Si Si Si Si Si O O O O O O O O O O Cu Cu Cu Cu Cu Cu Al Al Al Al Al Al Al Al Al Al Al Al Cu Cu Cu Cu Cu Cu Al Al Al Al Al Al Al Al Al Al Al Al Cu Cu Cu Cu Cu Cu Al Al Al Al Al Al Al Al Al Al Al Al Cu Cu Cu Cu Cu Cu Al Al Al Al Al Al Al Al Al Al Al Al O O O O O O O O O O Si Si Si Si Si O O O O O O O O O O Si Si Si Si Si O O O O O O O O O O Si Si Si Si Si O O O O O O O O O O Si Si Si Si Si O O O O O O O O O O N", "lowest_form_A": [[-5.81, 2.96, 0.87], [-3.74, 4.12, 1.24], [-5.97, 8.11, 0.37], [-9.64, 8.01, 22.04], [0.27, 1.27, 0.82], [2.13, 6.31, 22.44], [-5.55, 5.51, 0.09], [-1.92, 8.59, 21.19], [-2.03, 5.48, 22.26], [-4.16, 9.25, 1.24], [-5.25, 11.64, 22.08], [-7.88, 6.96, 1.01], [-7.92, 4.22, 0.27], [0.62, 3.66, 0.05], [-0.19, 6.17, 0.82], [4.25, 6.04, 0.82], [3.24, 3.54, 0.2], [-3.19, 2.9, 22.27], [-8.95, 5.58, 20.03], [0.97, 8.28, 19.82], [-7.19, 10.13, 20.23], [-3.84, 6.82, 20.08], [-0.74, 3.49, 20.2], [-2.27, 10.51, 21.09], [2.0, 7.92, 21.02], [-5.87, 10.19, 21.18], [-2.44, 6.66, 20.94], [0.51, 3.32, 21.2], [-0.46, 8.73, 20.32], [-8.46, 9.69, 21.11], [-5.09, 6.61, 21.02], [-2.03, 3.93, 21.16], [-10.15, 6.34, 20.8], [-4.16, 6.73, 1.74], [-1.99, 7.81, 1.08], [-9.87, 5.69, 1.42], [-7.14, 9.66, 1.93], [1.96, 6.99, 1.82], [-1.14, 3.53, 1.76], [-3.02, 8.52, 3.34], [-5.18, 4.72, 3.08], [-0.19, 7.63, 3.1], [-8.05, 5.68, 3.26], [2.76, 2.8, 3.2], [-5.03, 10.48, 3.37], [-6.1, 7.63, 3.07], [3.84, 5.59, 3.34], [-3.18, 2.78, 3.26], [0.85, 4.73, 2.98], [-0.26, 1.58, 3.18], [-2.2, 5.6, 2.87], [-7.07, 3.65, 4.17], [-4.11, 6.6, 4.32], [-7.1, 9.59, 4.36], [-10.16, 6.66, 4.16], [-1.1, 3.65, 4.28], [1.86, 6.66, 4.28], [-6.11, 5.68, 5.48], [-2.02, 7.47, 5.53], [-3.12, 4.61, 5.46], [-5.06, 8.61, 5.54], [-6.21, 11.7, 5.54], [-8.09, 7.56, 5.44], [-3.17, 10.54, 5.46], [0.94, 2.65, 5.5], [-0.09, 5.62, 5.46], [-2.1, 1.6, 5.57], [2.82, 4.54, 5.58], [-5.03, 2.7, 5.41], [-4.08, 6.58, 6.79], [-1.1, 9.6, 6.52], [-10.13, 6.58, 6.65], [-7.09, 9.54, 6.76], [1.92, 6.58, 6.76], [-1.1, 3.6, 6.69], [-3.04, 8.62, 7.89], [-4.84, 4.38, 7.72], [-0.16, 7.51, 7.62], [-7.9, 5.71, 7.61], [-9.15, 8.54, 7.88], [-5.04, 10.47, 7.8], [-5.99, 7.62, 7.98], [4.0, 5.58, 7.92], [-3.1, 2.22, 8.33], [0.92, 4.6, 7.91], [-0.11, 1.56, 8.01], [-2.1, 5.63, 7.92], [-0.88, 9.55, 8.82], [-3.96, 6.78, 9.39], [-6.96, 9.55, 9.25], [-9.96, 6.31, 9.04], [-1.16, 3.71, 9.05], [2.75, 4.26, 9.64], [-5.87, 5.41, 10.16], [-1.99, 8.0, 10.41], [-1.75, 5.44, 10.84], [-5.53, 8.16, 10.85], [-5.44, 11.04, 10.52], [-7.92, 7.31, 10.03], [-8.44, 4.72, 10.11], [-10.42, 7.73, 10.93], [0.62, 4.03, 10.58], [-2.19, 2.72, 10.89], [2.79, 6.21, 10.98], [0.66, 8.62, 10.28], [-2.38, 9.55, 11.57], [2.16, 5.97, 12.58], [-6.3, 7.71, 12.4], [-2.71, 4.15, 11.94], [-11.38, 6.4, 11.84], [-5.27, 4.06, 11.45], [4.23, 7.21, 11.8], [-4.86, 9.71, 11.69], [-0.21, 5.12, 11.87], [-8.79, 7.6, 11.72], [-4.19, 4.23, 12.66], [-0.59, 0.83, 12.86], [-3.57, 9.56, 12.69], [0.73, 5.63, 13.13], [-7.77, 7.89, 12.97], [-3.56, 10.8, 13.69], [0.07, 6.95, 13.81], [-8.11, 9.37, 13.55], [-4.42, 5.68, 13.28], [-0.24, 2.16, 13.66], [-4.33, 3.06, 13.75], [5.16, 5.61, 13.86], [-3.49, 8.16, 13.46], [0.87, 4.45, 14.22], [-8.04, 6.87, 14.19], [-8.82, 5.65, 14.86], [0.94, 7.97, 14.72], [-7.44, 10.34, 14.64], [-3.88, 6.83, 14.28], [0.02, 3.24, 14.84], [-7.77, 4.67, 15.57], [2.06, 7.13, 15.52], [-6.27, 9.52, 15.41], [-2.55, 6.24, 14.99], [0.84, 2.52, 16.02], [-0.06, 8.7, 15.74], [3.5, 4.86, 15.71], [-5.01, 7.17, 15.36], [-1.37, 3.85, 15.36], [-9.93, 6.19, 15.9], [-0.93, 9.76, 16.57], [2.68, 6.0, 16.51], [-5.72, 8.27, 16.3], [-2.06, 5.14, 16.06], [-10.53, 7.32, 16.89], [-1.98, 8.97, 17.53], [1.5, 5.19, 17.28], [-6.91, 7.48, 17.06], [-3.36, 4.51, 16.77], [-11.7, 6.65, 17.77], [-5.93, 4.69, 17.43], [3.68, 6.79, 17.49], [-4.62, 8.85, 17.33], [-1.02, 5.91, 17.03], [-9.36, 7.96, 17.82], [-4.41, 4.66, 17.98], [4.89, 6.8, 18.55], [-3.4, 9.24, 18.26], [0.2, 5.71, 18.1], [-7.84, 7.8, 18.35], [-3.5, 10.78, 18.73], [0.71, 7.06, 18.78], [-7.14, 9.11, 18.97], [-4.01, 6.07, 18.68], [-1.14, 2.19, 19.36], [-4.25, 3.46, 19.01], [4.66, 5.62, 19.6], [-3.43, 8.4, 19.69], [-0.39, 4.68, 19.17], [-7.84, 6.62, 19.47], [-3.68, 1.86, 10.2]], "top_of_the_easiest_route_A": [[-5.81, 2.96, 0.87], [-3.74, 4.12, 1.24], [-5.97, 8.11, 0.37], [-9.64, 8.01, 22.04], [0.27, 1.27, 0.82], [2.13, 6.31, 22.44], [-5.55, 5.51, 0.09], [-1.92, 8.59, 21.19], [-2.03, 5.48, 22.26], [-4.16, 9.25, 1.24], [-5.25, 11.64, 22.08], [-7.88, 6.96, 1.01], [-7.92, 4.22, 0.27], [0.62, 3.66, 0.05], [-0.19, 6.17, 0.82], [4.25, 6.04, 0.82], [3.24, 3.54, 0.2], [-3.19, 2.9, 22.27], [-8.95, 5.58, 20.03], [0.97, 8.28, 19.82], [-7.19, 10.13, 20.23], [-3.84, 6.82, 20.08], [-0.74, 3.49, 20.2], [-2.27, 10.51, 21.09], [2.0, 7.92, 21.02], [-5.87, 10.19, 21.18], [-2.44, 6.66, 20.94], [0.51, 3.32, 21.2], [-0.46, 8.73, 20.32], [-8.46, 9.69, 21.11], [-5.09, 6.61, 21.02], [-2.03, 3.93, 21.16], [-10.15, 6.34, 20.8], [-4.19, 6.75, 1.75], [-2.0, 7.81, 1.08], [-9.87, 5.68, 1.41], [-7.13, 9.7, 1.93], [1.94, 7.03, 1.8], [-1.15, 3.57, 1.74], [-3.0, 8.55, 3.33], [-5.22, 4.76, 3.06], [-0.2, 7.69, 3.1], [-8.07, 5.71, 3.28], [2.79, 2.81, 3.17], [-5.01, 10.49, 3.39], [-6.13, 7.68, 3.09], [3.81, 5.62, 3.32], [-3.2, 2.84, 3.26], [0.86, 4.75, 2.97], [-0.27, 1.61, 3.15], [-2.22, 5.64, 2.85], [-7.08, 3.69, 4.22], [-4.14, 6.65, 4.32], [-7.12, 9.65, 4.39], [-10.17, 6.69, 4.16], [-1.11, 3.71, 4.23], [1.84, 6.72, 4.26], [-6.14, 5.72, 5.46], [-2.06, 7.57, 5.56], [-3.12, 4.68, 5.46], [-5.1, 8.7, 5.58], [-6.19, 11.73, 5.54], [-8.1, 7.61, 5.48], [-3.16, 10.58, 5.51], [0.96, 2.71, 5.41], [-0.17, 5.72, 5.4], [-2.07, 1.64, 5.5], [2.8, 4.59, 5.57], [-5.03, 2.76, 5.47], [-4.13, 6.68, 6.75], [-1.07, 9.64, 6.6], [-10.09, 6.62, 6.67], [-7.16, 9.64, 6.83], [1.9, 6.69, 6.7], [-1.1, 3.66, 6.63], [-3.13, 8.75, 7.9], [-4.98, 4.6, 7.82], [-0.16, 7.51, 7.72], [-7.83, 5.75, 7.67], [-9.17, 8.63, 7.96], [-5.13, 10.56, 7.85], [-6.04, 7.8, 8.07], [3.9, 5.65, 7.91], [-3.09, 2.71, 7.89], [0.95, 4.65, 7.7], [-0.0, 1.66, 7.78], [-2.14, 5.66, 7.91], [-0.97, 9.57, 8.93], [-4.11, 6.79, 9.26], [-7.12, 9.76, 9.42], [-9.83, 6.22, 9.05], [-1.03, 3.78, 9.03], [2.09, 6.63, 9.24], [-5.8, 5.38, 10.3], [-1.8, 7.51, 9.97], [-1.58, 5.11, 11.0], [-5.52, 8.14, 10.91], [-5.41, 11.12, 10.61], [-7.95, 7.4, 10.07], [-8.36, 4.76, 10.37], [-10.54, 7.86, 10.82], [0.99, 4.39, 10.32], [-1.79, 1.76, 10.11], [3.41, 5.33, 11.01], [0.97, 8.65, 10.05], [-2.3, 10.12, 12.0], [2.49, 5.33, 12.51], [-6.38, 7.74, 12.41], [-2.55, 4.35, 12.22], [-11.25, 6.46, 11.93], [-5.0, 3.96, 11.36], [4.25, 6.93, 11.72], [-4.79, 9.68, 11.62], [0.05, 5.05, 11.79], [-8.86, 7.75, 11.66], [-4.06, 4.24, 12.7], [-0.57, 0.74, 12.86], [-3.58, 9.59, 12.78], [1.01, 5.4, 13.07], [-7.87, 7.81, 12.97], [-3.91, 10.53, 14.04], [0.46, 6.82, 13.65], [-8.16, 9.18, 13.78], [-4.58, 5.63, 13.32], [-0.4, 2.07, 13.72], [-4.25, 3.07, 13.78], [5.19, 5.44, 13.76], [-3.48, 8.05, 13.24], [0.91, 4.28, 14.22], [-8.24, 6.6, 13.97], [-8.95, 5.52, 14.9], [1.02, 7.94, 14.68], [-7.45, 10.29, 14.69], [-3.92, 6.82, 14.2], [-0.04, 3.16, 14.85], [-7.8, 4.63, 15.56], [2.09, 7.22, 15.63], [-6.3, 9.59, 15.57], [-2.59, 6.26, 14.95], [0.73, 2.46, 16.07], [-0.15, 8.59, 15.58], [3.48, 4.94, 15.67], [-5.01, 7.29, 15.28], [-1.39, 3.88, 15.34], [-9.89, 6.21, 16.0], [-0.92, 9.67, 16.49], [2.68, 6.03, 16.55], [-5.71, 8.29, 16.32], [-2.06, 5.17, 16.03], [-10.53, 7.34, 16.95], [-1.96, 8.92, 17.51], [1.51, 5.2, 17.29], [-6.88, 7.46, 17.07], [-3.33, 4.53, 16.78], [-11.65, 6.64, 17.88], [-5.89, 4.58, 17.34], [3.72, 6.77, 17.53], [-4.6, 8.81, 17.37], [-1.01, 5.93, 17.0], [-9.35, 8.02, 17.84], [-4.41, 4.64, 17.96], [4.91, 6.79, 18.6], [-3.35, 9.22, 18.26], [0.18, 5.71, 18.08], [-7.83, 7.8, 18.35], [-3.45, 10.76, 18.72], [0.7, 7.05, 18.79], [-7.13, 9.12, 18.96], [-4.05, 6.06, 18.69], [-1.15, 2.18, 19.39], [-4.25, 3.45, 19.01], [4.65, 5.63, 19.66], [-3.41, 8.4, 19.7], [-0.4, 4.67, 19.16], [-7.85, 6.64, 19.48], [-6.02, 13.6, 9.62]]}, "notes_on_the_results": {"doubts": ["For N as an interstitial, at the interface: its lowest form also has Al, Cu and O of the clean cell over 0.7 Å from any site, as when the guest pushes an atom aside or takes its place, or the other material flexes. The relaxed hops of its routes don't pass that form, so its barriers assume equilibrium between the forms, and leaving it may take more."]}, "run_times": ["search for forms and paths on the learned potential PET-MAD (176 atoms): 7,737 s on 16 vCPUs (AMD EPYC).", "r²SCAN relaxations of forms, paths and saddles in the DFT code, 5 runs (97 to 176 atoms): 318 to 1,795 s each on 8 vCPUs (AMD EPYC, AMD EPYC 9755, Intel Xeon Platinum 8259CL).", "force constants on the learned potential PET-MAD, from which DFT's optimiser starts, 11 runs (176 atoms): 65 to 218 s each on 8 vCPUs (AMD EPYC, Intel Xeon).", "search for forms and paths on the learned potential PET-MAD, 16 runs (97 to 176 atoms): 2 to 2,697 s each on 8 vCPUs (AMD EPYC, Intel Xeon).", "r²SCAN relaxations of forms, paths and saddles in the DFT code, 22 runs (176 atoms): 12 to 182 s each on one H100.", "r²SCAN single point, with a search for lower electronic states, in the DFT code, 10 runs (176 atoms): 37 to 43 s each on one H100.", "PBEsol stresses of the perfect crystal, for its lattice, in the DFT code (6 atoms): 51 s on 16 vCPUs (AMD EPYC).", "PBEsol single point, with a search for lower electronic states, in the DFT code, 3 runs (176 atoms): 22 to 27 s each on one H100.", "RPBE stresses of the perfect crystal, for its lattice, in the DFT code (6 atoms): 49 s on 16 vCPUs (AMD EPYC).", "RPBE single point, with a search for lower electronic states, in the DFT code, 3 runs (176 atoms): 25 to 44 s each on one H100.", "r²SCAN single point, with a search for lower electronic states, in the DFT code (175 atoms): 35 s on one H200.", "PBEsol single point, with a search for lower electronic states, in the DFT code (175 atoms): 23 s on one H200.", "RPBE single point, with a search for lower electronic states, in the DFT code (175 atoms): 29 s on one H200.", "r²SCAN single point, with a search for lower electronic states, in the DFT code, 3 runs (96 to 97 atoms): 450 to 587 s each on 8 vCPUs (AMD EPYC, AMD EPYC 9755).", "PBEsol single point, with a search for lower electronic states, in the DFT code, 3 runs (96 to 97 atoms): 191 to 347 s each on 8 vCPUs (AMD EPYC 9755, Intel Xeon).", "RPBE single point, with a search for lower electronic states, in the DFT code, 3 runs (96 to 97 atoms): 206 to 378 s each on 8 vCPUs (AMD EPYC 9755, Intel Xeon)."]}